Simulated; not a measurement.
{"series": "Reactions of TiHBr3 in the gas: exchange at Ti–Br", "what_changes": "the other molecule", "about": "These values are gathered from the members' own records, and the series may have further members that aren't given here. A pair of members is compared in the methods that have both. The methods disagree on it if two put it in opposite orders, each by more than any stated margin, and it's otherwise too close to tell if one is within that margin. Signs are counted likewise. A percentage is null where the mean size is within the margin. Agreement between methods doesn't show that they're right.", "quantities": [{"quantity": "the reaction's enthalpy at 298 K, in kJ/mol", "methods_and_checks": ["Single points in def2-TZVPD in PySCF, on ωB97X-D3(BJ) structures (or in a few cases ωB97X-V's) that the learned potential OrbMol-v2 proposed, with harmonic thermal terms. Each is one reaction of free molecules in the gas, which was listed by rule, and the pair may react faster in another way. Against measurements on small molecules, ωB97M-V missed three of our five marks. Its reaction enthalpies are off by 7 kJ/mol on average (8%) in 27 cases with no transition metal, which passed, and by 20 (24%) in 14 with one, which missed. Its 16 rates of abstraction are off threefold on average, which passed. Its 12 other rates are off twentyfold, and their changes between like cases by 106%, which missed. The worst are its only two of transition metals: Ti(NMe2)4 with NH3 is ten million times too slow, for no known reason, and Fe(CO)4 with H2, which changes spin, 20,000 times too fast. Its 20 activation energies are off by 7 kJ/mol (42%), which missed. In that order CCSD(T), which lacks that Ti case, is off by 6%, 16%, elevenfold, eightfold and 21%. Four more cases have no calculated rate. Nearly all the rates are of silanes and germanes, and none is of Mo, W, Ru, Rh or Ir, nor of an exchange between centres, a silylation, an addition to an oxo or a transfer of O."], "members": [{"member": "TiHBr3 + AlH3 → TiH2Br2 + AlH2Br", "note": "Its own record has doubts.", "ωB97M-V": 26.7, "PW6B95-D3(BJ)": 38.5, "PBE0-D3(BJ)": 38.3, "r²SCAN-D4": 44.6}, {"member": "TiHBr3 + BH3 → TiH2Br2 + BH2Br", "note": "Its own record has doubts.", "ωB97M-V": 100.0, "PW6B95-D3(BJ)": 109.4, "PBE0-D3(BJ)": 107.8, "r²SCAN-D4": 116.6}, {"member": "TiHBr3 + H2 → TiH2Br2 + HBr", "ωB97M-V": 175.5, "PW6B95-D3(BJ)": 190.5, "PBE0-D3(BJ)": 187.9, "r²SCAN-D4": 201.5}, {"member": "TiHBr3 + SiH4 → TiH2Br2 + SiH3Br", "ωB97M-V": 104.4, "PW6B95-D3(BJ)": 117.2, "PBE0-D3(BJ)": 116.0, "r²SCAN-D4": 125.9}], "agreement": {"margin": 4.0, "all methods": {"on_each_member's_sign": {"agree": 4, "disagree": 0}, "on_each_pair's_order": {"agree": 6, "disagree": 0}}, "PW6B95-D3(BJ) against ωB97M-V": {"on_each_member's_sign": {"agree": 4, "disagree": 0}, "on_each_pair's_order": {"agree": 6, "disagree": 0}, "mean_difference": 12.2, "mean_absolute_difference_as_percent_of_the_mean_size": 12.1, "mean_absolute_difference_in_changes_between_members_as_percent_of_their_mean_size": 3.9}, "PBE0-D3(BJ) against ωB97M-V": {"on_each_member's_sign": {"agree": 4, "disagree": 0}, "on_each_pair's_order": {"agree": 6, "disagree": 0}, "mean_difference": 10.8, "mean_absolute_difference_as_percent_of_the_mean_size": 10.7, "mean_absolute_difference_in_changes_between_members_as_percent_of_their_mean_size": 3.1}, "r²SCAN-D4 against ωB97M-V": {"on_each_member's_sign": {"agree": 4, "disagree": 0}, "on_each_pair's_order": {"agree": 6, "disagree": 0}, "mean_difference": 20.5, "mean_absolute_difference_as_percent_of_the_mean_size": 20.2, "mean_absolute_difference_in_changes_between_members_as_percent_of_their_mean_size": 7.1}}}]}